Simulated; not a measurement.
{"reaction": "MoBr4 + SiH(CH3)3 → MoHBr3 + SiBr(CH3)3", "what": "Exchange of ligands in the gas: Br on Mo changes places with H on the Si of SiH(CH3)3.", "about": "One reaction of two uncharged molecules in the gas. The first is a precursor for atomic layer or chemical vapour deposition, a fragment of one or the product of its earlier exchanges, and the other a co-reactant, etchant, by-product or radical that it may meet. Such reactions run where doses overlap, and are only analogues of those on a surface. The reaction was listed by rule, so the same pair may react faster in another way, and its molecules may never have been made. Each is taken as a monomer, though some, such as BH3 and many of Al's, dimerise. Formulas show which atoms are joined, and no multiple bonds.", "method": {"program": "PySCF 2.15.1, in Gaussian basis sets with density fitting. Elements beyond Kr have scalar-relativistic core potentials, and lighter ones no relativity.", "search": "The learned potential OrbMol-v2 searched each molecule's shapes, conformers and spins. It sought the path from random guesses with the bonds half made, and by drawing the free molecules together, and followed each saddle down on both sides. Isomers of one complex are taken to interconvert freely.", "structures": "The lowest few forms of each molecule and the lowest path's saddles were relaxed in ωB97X-D3(BJ), in def2-TZVP with def2-SVP on C and H. So were that path's intermediates, and the reactants' complex and the deepest one where the potential binds them by over 34 kJ/mol, in one whole spin. That functional also gave the harmonic vibrations (by finite differences), the dipoles, the Mayer bond orders and the Hirshfeld charges, whose free atoms are spherical, spin-restricted Hartree–Fock ones.", "energies": "Single points on those structures in def2-TZVPD, with no counterpoise correction. ωB97M-V is the main method, and each molecule has the spin that is lowest in it. Open shells are unrestricted, and so is a singlet saddle, pair's complex or molecule with a partly filled d shell, where ωB97X-D3(BJ) finds that lower. Those states were tested for stability only in that functional, from which the others start. The d⁰ molecules of Cr, Ru and Os were tested too, unless a doubt says otherwise, but are taken as open shells only where all four functionals prefer that by 8 kJ/mol or more, since exact exchange favours it. Other singlet molecules are restricted and untested. r²SCAN has no exact exchange, and usually puts barriers too low. Spin–orbit coupling is left out, but for the levels of free O, OH and halogen atoms, which are from separate first-order PBE0 runs in our DFT code.", "CCSD(T)": "On restricted Hartree–Fock orbitals with a frozen core, in def2-TZVPP, plus MP2's change on going to def2-QZVPP. It isn't extrapolated to a complete basis. Transition metals' outer s and p shells, and the d shells of Ga to Br and In to I, are correlated in these valence bases with no counterpoise correction, which overbinds their saddles and complexes (by up to 26 kJ/mol, or 39%, in a few tests in MP2).", "thermal_terms": "Ideal gases at 1 bar, of rigid rotors with unscaled harmonic vibrations, each in one conformer. The entropy of modes under about 100 cm⁻¹ is damped by Grimme's formula. All the methods share these terms.", "rates": "Transition-state theory from the free reactants over each saddle, with Eckart's tunnelling. That is in series with their meeting, as hard spheres 5 Å across, and with the products' parting, by detailed balance with such a meeting (or for a single product, with its falling apart at kT/h). They're forward rates, in the limit of high pressure, with any complex in a steady state. An error of 10 kJ/mol changes one eightfold at 300 °C. The shared entropies' error can be tenfold too, and isn't in the spread."}, "known_errors": ["Against measurements on small molecules, ωB97M-V missed three of our five marks. Its reaction enthalpies are off by 7 kJ/mol on average (8%) in 27 cases with no transition metal, which passed, and by 20 (24%) in 14 with one, which missed. Its 16 rates of abstraction are off threefold on average, which passed. Its 12 other rates are off twentyfold, and their changes between like cases by 106%, which missed. The worst are its only two of transition metals: Ti(NMe2)4 with NH3 is ten million times too slow, for no known reason, and Fe(CO)4 with H2, which changes spin, 20,000 times too fast. Its 20 activation energies are off by 7 kJ/mol (42%), which missed. In that order CCSD(T), which lacks that Ti case, is off by 6%, 16%, elevenfold, eightfold and 21%. Four more cases have no calculated rate. Nearly all the rates are of silanes and germanes, and none is of Mo, W, Ru, Rh or Ir, nor of an exchange between centres, a silylation, an addition to an oxo or a transfer of O.", "In 47 random cases with a rate, most of them small, a separate search from other random starts gave one over ten times higher in 1 (2%), by 300,000 times, and over ten times lower in 2.", "DFT refines only the potential's lowest saddle for a stage, unless that fails. "], "molecules": {"MoBr4": {"spin": "triplet", "other_spins_over_it_kJ_mol": {"singlet, as one determinant that mixes spins (⟨S²⟩ is 1.00 in ωB97M-V), so the pure spin's gap can be twice this": {"ωB97M-V": 33.7, "PW6B95-D3(BJ)": 31.6, "PBE0-D3(BJ)": 34.6, "r²SCAN-D4": 41.5}}, "reacting_bonds": ["Mo–Br 2.36 Å, order 1.17"], "charges_e": ["Mo +0.49"], "dipole_D": 0.0, "symmetry_number": 12}, "SiH(CH3)3": {"spin": "singlet", "reacting_bonds": ["Si–H 1.49 Å, order 0.94"], "charges_e": ["Si +0.36"], "dipole_D": 0.64, "symmetry_number": 3}, "MoHBr3": {"spin": "triplet", "other_spins_over_it_kJ_mol": {"singlet, as one determinant that mixes spins (⟨S²⟩ is 1.00 in ωB97M-V), so the pure spin's gap can be twice this": {"ωB97M-V": 38.4, "PW6B95-D3(BJ)": 34.5, "PBE0-D3(BJ)": 37.4, "r²SCAN-D4": 42.3}}, "reacting_bonds": ["Mo–H 1.65 Å, order 0.97"], "charges_e": ["Mo +0.47"], "dipole_D": 0.32, "symmetry_number": 3}, "SiBr(CH3)3": {"spin": "singlet", "reacting_bonds": ["Si–Br 2.24 Å, order 1.06"], "charges_e": ["Si +0.37"], "dipole_D": 2.55, "symmetry_number": 3}}, "reaction_enthalpy_at_298_K_kJ_mol": {"ωB97M-V": -2.3, "PW6B95-D3(BJ)": 14.7, "PBE0-D3(BJ)": 8.8, "r²SCAN-D4": 13.9, "CCSD(T)": 7.0, "range": "17.0 kJ/mol, 182% of their mean size", "signs": "differ"}, "of_which_zero_point_kJ_mol": -2.4, "reaction_entropy_at_298_K_J_mol_K": 18.1, "ωB97M-V_reaction_free_energy_at_1_bar_kJ_mol": {"100 °C": -9.5, "200 °C": -12.3, "300 °C": -15.3, "400 °C": -18.4}, "paths": [{"whole_spin": "triplet", "tries": 128, "path": "The lowest found. A lower one may exist.", "stages": [{"saddle_between": "the reactants' complex and the products' complex, by descents on the potential, whose saddle is like this one", "imaginary_mode_cm-1": "130i", "enthalpy_over_the_free_reactants_at_298_K_kJ_mol": {"ωB97M-V": 62.9, "PW6B95-D3(BJ)": 58.3, "PBE0-D3(BJ)": 55.6, "r²SCAN-D4": 68.6, "range": "13.0 kJ/mol, 21% of their mean size", "signs": "agree"}, "of_which_zero_point_kJ_mol": 4.1, "entropy_at_298_K_J_mol_K": -168.2, "parting": ["Mo–Br 2.56 Å, order 0.77", "Si–H 1.76 Å, order 0.30"], "forming": ["Mo–H 1.70 Å, order 0.61", "Si–Br 2.73 Å, order 0.38"], "other_bonds_between_the_two": ["Mo–Si 2.97 Å, order 0.29"], "charge_on_the_first_reactants_atoms_e": -0.14, "spin_on_them": 1.97, "structure_Å": "Mo 0.00 0.00 0.00; Br -1.52 -1.69 1.18; Br -1.87 0.94 -1.14; Br 1.60 1.77 -0.34; Br 1.15 -1.86 -0.93; C -0.74 -0.06 4.08; H -1.09 0.56 4.93; H 0.36 -0.07 4.10; H -1.10 -1.09 4.23; Si -1.41 0.69 2.52; H 0.10 0.39 1.66; C -3.26 0.64 2.37; H -3.68 -0.30 2.75; H -3.67 1.49 2.96; H -3.58 0.77 1.33; C -0.93 2.49 2.36; H -1.49 3.06 3.12; H -1.19 2.89 1.37; H 0.15 2.65 2.52"}], "lowest_complexes_found": [{"what": "the reactants' complex", "enthalpy_over_the_free_reactants_at_298_K_kJ_mol": {"ωB97M-V": -40.2, "PW6B95-D3(BJ)": -41.7, "PBE0-D3(BJ)": -45.7, "r²SCAN-D4": -35.2, "range": "10.5 kJ/mol, 26% of their mean size", "signs": "agree"}, "entropy_at_298_K_J_mol_K": -147.4, "parting": ["Mo–Br 2.39 Å, order 1.11", "Si–H 1.51 Å, order 0.59"], "forming": ["Mo–H 1.88 Å, order 0.27", "Si–Br 3.67 Å, order 0.02"], "other_bonds_between_the_two": ["Mo–Si 3.32 Å, order 0.14"], "charge_on_the_first_reactants_atoms_e": -0.11, "spin_on_them": 1.98}]}], "rates": {"°C": [100, 200, 300, 400], "log10_rate_constant_cm3_per_molecule_and_s": {"ωB97M-V": [-24.1, -22.1, -20.7, -19.8], "PW6B95-D3(BJ)": [-23.4, -21.6, -20.3, -19.4], "PBE0-D3(BJ)": [-23.0, -21.3, -20.1, -19.2], "r²SCAN-D4": [-24.9, -22.7, -21.2, -20.2], "range": [1.9, 1.4, 1.1, 1.0]}, "ωB97M-V_log10_chance_per_collision": [-14.5, -12.6, -11.3, -10.3], "ωB97M-V_limited_at_300_°C_by": "a saddle", "ωB97M-V_tunnelling_factor_at_the_highest_saddle": [1.0, 1.0, 1.0, 1.0]}, "run_times": ["search over shapes, conformers and spins, with the learned potential OrbMol-v2, 4 runs (5 to 14 atoms): 14 to 24 s each on 4 vCPUs (AMD EPYC, Intel Xeon).", "ωB97X-D3(BJ) relaxations and vibrations, and single points in four functionals, in PySCF, 2 runs (5 atoms): 2,593 to 6,673 s each on 16 vCPUs (AMD EPYC, Intel Xeon).", "ωB97X-D3(BJ) relaxations and vibrations, and single points in four functionals, in PySCF (14 atoms): 213 s on 4 vCPUs (AMD EPYC).", "ωB97X-D3(BJ) relaxations and vibrations, and single points in four functionals, in PySCF (14 atoms): 256 s on 8 vCPUs (AMD EPYC).", "search for a reaction's path, with the learned potential OrbMol-v2, 2 runs (19 atoms): 391 to 602 s each on 16 vCPUs (AMD EPYC, Intel Xeon).", "ωB97X-D3(BJ) saddle search and vibrations, and single points in four functionals, in PySCF (19 atoms): 4,649 s on 16 vCPUs (AMD EPYC).", "ωB97X-D3(BJ) relaxation of a complex, its vibrations, and single points in four functionals, in PySCF (19 atoms): 9,096 s on 16 vCPUs (Intel Xeon).", "CCSD(T) in a triple-zeta basis, and MP2 in that and a quadruple-zeta one, in PySCF (5 atoms): 3,244 s on 32 vCPUs (Intel Xeon).", "CCSD(T) in a triple-zeta basis, and MP2 in that and a quadruple-zeta one, in PySCF (14 atoms): 525 s on 8 vCPUs (Intel Xeon).", "CCSD(T) in a triple-zeta basis, and MP2 in that and a quadruple-zeta one, in PySCF, 2 runs (5 to 14 atoms): 935 to 2,844 s each on 16 vCPUs (AMD EPYC, Intel Xeon)."]}